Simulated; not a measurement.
{"subject": "Diffusion of Cl along the Σ3 (112)[1-10] symmetric tilt boundary of Cu (fcc)", "series": ["Solutes and the host's own atoms diffusing along the Σ3 (112)[1-10] symmetric tilt boundary of Cu (fcc), in which the moving element changes", "Diffusion of Cl along grain boundaries of Cu (fcc), in which the boundary changes", "Diffusion of Cl along the Σ3 (112)[1-10] symmetric tilt boundary of metals, in which the host changes"], "method": "Plane-wave PAW r²SCAN, at a cutoff of 450 eV, with no spin–orbit coupling, zero-point energy, tunnelling or entropy. The periodic cell has 232 sites and one defect, 8.0 Å from its images. Its size is fixed, as are the atoms at its second boundary, 21.3 Å away. The perfect crystal's cell has 108 sites, and meshes that are about as dense. A learned potential proposed the defect's forms and the hops between them, some of several atoms at once, within about 4.5 Å of the boundary. An optimiser of ours then relaxed on r²SCAN's forces the forms that might be lowest, and the forms and saddles of the lowest routes, aiming at 0.03 eV/Å, on 6 k-points and with a Gaussian smearing of 0.25 eV. Those runs had no spin. It passed by those of the host's hops that the potential, corrected by the case's DFT results, put about 0.3 eV or more under their route's top. Hops in which atoms pass from site to site in a ring round the cell were left out. Each relaxed hop was traced from end to end, in steps that move no atom by more than about 1 Å, so a short one may have no points but its ends and its top. No frequencies were calculated. Each energy is a single point on 21 k-points, with a search for lower electronic states, extrapolated from a smearing of 0.15 eV. There the program solves a few k-points and interpolates to the rest, and the search's trials take a coarser mesh. The other methods are such single points on r²SCAN's deciding structures, on 21 k-points, scaled to their own volume of Cu: PBEsol (390 eV, lengths × 0.9964) and RPBE (390 eV, lengths × 1.0269). Lengths, charges and moments are r²SCAN's. A route is a chain of hops that carries Cl on without end, at least partly along the named direction, and its migration barrier is its highest point over that defect's lowest form. A guest and its vacancy or extra atom travel together, within about half the cell's width, so routes on which they part are left out. Each activation energy counts from the lowest state in its own cell, so where the boundary binds the mover it can have a higher one than the crystal and still carry more. An activation energy adds the cost of forming that defect from the lowest state of Cl in the same cell, with the host's atoms taken from or given to the perfect crystal.", "known_errors": "In random cases without a gap, a second search, twice as hard and on another potential, changed the easiest direction's value by 0.03 eV on average (2% of the mean value), and by over 0.1 eV in 4 of 32, and the other direction's by 0.02 eV on average (1% of the mean value), and by over 0.1 eV in 3 of 32. In tests, mostly of metals' grain boundaries, a new search in a cell of about twice the area changed the easiest direction's value by 0.15 eV on average (8% of the mean value), and by over 0.1 eV in 7 of 12, and the other direction's by 0.13 eV on average (6% of the mean value), and by over 0.1 eV in 3 of 11. One ordered boundary or interface at 0 K isn't a real one, which is more disordered and has many routes.", "lab_check": "This sort missed its lab check, of activation energies in metals. Differences between guests in one metal were off by 0.41 eV, or 148% of their measured size. Differences between metals' self-diffusion were off by 0.50 eV, or 54% of their measured size. Most guests' measurements are of the triple product, which includes segregation, and were compared with the route's top over the guest in the perfect crystal. The median of three of our higher-energy boundaries stood for a polycrystal. Each was taken in its easiest direction, though a real polycrystal needs the harder ones too.", "clean_boundary": {"method": "r²SCAN", "crystal": "fcc", "sigma": 3, "disorientation_deg": 60.0, "energy_J_m2": 0.657, "excess_volume_A": 0.1, "work_of_separation_J_m2": 2.94, "roomiest_hole_radius_A": 1.91, "roomiest_hole_radius_in_the_bulk_A": 1.79, "repeat_in_coincidence_cells": 1, "found_by": "A search of 1,000 trials on interatomic potentials, ranked by the learned PET-MAD, varied the grains' slide, the boundary's number of atoms and its repeat, at the crystal's composition. r²SCAN relaxed the lowest candidates, and this is the lowest of those that ended soundly, or the simplest that ties with it."}, "doubts": ["Some of these results are doubtful; see the notes after them."], "in_the_perfect_crystal": [{"defect": "Cl on a site", "searched": {"PET-MAD": {"starts": 5, "forms": 1}, "r²SCAN": {"forms": 1}}, "forms": [{"form": "A", "Cl": {"neighbours_A": {"Cu": [2.6, 2.6, 2.6, 2.61, 2.61, 2.61, 2.61, 2.62, 2.62, 2.62, 2.62, 2.62]}, "next_atom_beyond_those_A": 3.58, "Voronoi_volume_A3": 12.6, "from_the_nearest_Cu_site_A": 0.01, "Bader_charge_e": -0.61}, "over_the_lowest_form_eV": {"r²SCAN": 0.0}}], "lowest_form_over_the_lowest_state_of_Cl_here_eV": {"r²SCAN": 0.0, "PBEsol": 0.0, "RPBE": 0.0}}, {"defect": "Cl in place of Cu, with one Cu vacancy", "searched": {"PET-MAD": {"starts": 20, "forms": 5, "paths": 17}, "r²SCAN": {"forms": 2, "paths": 1, "further_tops_looked_at": 3}}, "forms": [{"form": "A", "Cl": {"neighbours_A": {"Cu": [2.33, 2.33, 2.33, 2.33]}, "next_atom_beyond_those_A": 2.82, "Voronoi_volume_A3": 15.1, "from_the_nearest_Cu_site_A": 1.17, "Bader_charge_e": -0.59}, "emptiest_Cu_site_before_it_was_emptied": {"neighbours_A": {"Cu": [2.53, 2.53, 2.53, 2.53, 2.53, 2.53, 2.53, 2.53, 2.53, 2.53, 2.53, 2.53]}, "next_atom_beyond_those_A": 3.58, "Voronoi_volume_A3": 11.4}, "nearest_atom_to_that_site_now_A": 1.36, "Cl_to_that_A": 1.36, "over_the_lowest_form_eV": {"r²SCAN": 0.0}}, {"form": "B", "Cl": {"neighbours_A": {"Cu": [2.58, 2.58, 2.59, 2.59, 2.6, 2.6, 2.61, 2.62, 2.63, 2.63, 2.67, 2.68]}, "next_atom_beyond_those_A": 3.56, "Voronoi_volume_A3": 12.6, "from_the_nearest_Cu_site_A": 0.04, "Bader_charge_e": -0.61}, "emptiest_Cu_site_before_it_was_emptied": {"neighbours_A": {"Cu": [2.53, 2.53, 2.53, 2.53, 2.53, 2.53, 2.53, 2.53, 2.53, 2.53, 2.53, 2.53]}, "next_atom_beyond_those_A": 3.58, "Voronoi_volume_A3": 11.4}, "nearest_atom_to_that_site_now_A": 2.43, "Cl_to_that_A": 4.42, "over_the_lowest_form_eV": {"r²SCAN": 0.86}}], "lowest_form_over_the_lowest_state_of_Cl_here_eV": {"r²SCAN": 0.28, "PBEsol": 0.47, "RPBE": 0.24}, "main_hops": [{"hop": 1, "between_forms": ["A", "B"], "atoms_that_move_A": [["Cu", 2.44], ["Cl", 1.21]], "Cl_at_the_top": {"neighbours_A": {"Cu": [2.37, 2.4, 2.42, 2.52, 2.59, 2.71, 2.75, 2.82, 2.86, 2.86, 2.94]}, "next_atom_beyond_those_A": 3.04, "Voronoi_volume_A3": 13.3, "Bader_charge_e": -0.6}, "top_over_its_two_ends_eV": {"r²SCAN": [1.16, 0.3]}, "top_over_the_lowest_form_eV": {"r²SCAN": 1.16}}], "lowest_route_in_any_direction": {"hops_in_a_repeat": 7, "repeat_A": 2.53, "highest_hop": 1, "migration_barrier_eV": {"r²SCAN": 1.16, "PBEsol": 1.12, "RPBE": 1.01}}}, {"defect": "Cl as an interstitial, or on a site beside an interstitial Cu atom", "not_calculated": "The learned potential put this defect's forms, and any routes that it found, over 1 eV above another's."}], "at_the_boundary": [{"defect": "Cl on a site", "searched": {"PET-MAD": {"starts": 28, "forms": 12}, "r²SCAN": {"forms": 4}}, "forms": [{"form": "A", "Cl": {"height_A": 1.0, "neighbours_A": {"Cu": [2.4, 2.4, 2.46, 2.61, 2.63, 2.63, 2.7, 2.7, 2.83, 2.83]}, "next_atom_beyond_those_A": 3.28, "Voronoi_volume_A3": 13.7, "from_the_nearest_Cu_site_A": 0.2, "Bader_charge_e": -0.61}, "over_the_lowest_form_eV": {"r²SCAN": 0.0}}], "lowest_form_over_the_lowest_state_of_Cl_here_eV": {"r²SCAN": 0.0, "PBEsol": 0.0, "RPBE": 0.0}}, {"defect": "Cl in place of Cu, with one Cu vacancy", "searched": {"PET-MAD": {"starts": 272, "forms": 218, "paths": 501}, "r²SCAN": {"forms": 28, "paths": 19, "further_tops_looked_at": 17}}, "forms": [{"form": "A", "Cl": {"height_A": 0.49, "neighbours_A": {"Cu": [2.28, 2.31, 2.36]}, "next_atom_beyond_those_A": 2.63, "Voronoi_volume_A3": 15.2, "from_the_nearest_Cu_site_A": 0.76, "Bader_charge_e": -0.6}, "emptiest_Cu_site_before_it_was_emptied": {"height_A": 0.92, "neighbours_A": {"Cu": [2.42, 2.42, 2.45, 2.45, 2.45, 2.45, 2.49, 2.49, 2.52, 2.53, 2.53, 2.93]}, "next_atom_beyond_those_A": 3.57, "Voronoi_volume_A3": 11.0}, "nearest_atom_to_that_site_now_A": 1.71, "Cl_to_that_A": 1.71, "over_the_lowest_form_eV": {"r²SCAN": 0.0}}, {"form": "B", "Cl": {"height_A": 2.93, "neighbours_A": {"Cu": [2.32, 2.35, 2.41, 2.5]}, "next_atom_beyond_those_A": 2.82, "Voronoi_volume_A3": 16.2, "from_the_nearest_Cu_site_A": 1.26, "Bader_charge_e": -0.6}, "emptiest_Cu_site_before_it_was_emptied": {"height_A": 2.53, "neighbours_A": {"Cu": [2.41, 2.46, 2.48, 2.5, 2.5, 2.53, 2.53, 2.53, 2.53, 2.58, 2.58]}, "next_atom_beyond_those_A": 3.49, "Voronoi_volume_A3": 11.7}, "nearest_atom_to_that_site_now_A": 1.51, "Cl_to_that_A": 1.64, "host_atoms_well_off_their_sites": 7, "over_the_lowest_form_eV": {"r²SCAN": 0.01}}, {"form": "C", "Cl": {"height_A": 0.34, "neighbours_A": {"Cu": [2.41, 2.42, 2.49, 2.49]}, "next_atom_beyond_those_A": 2.82, "Voronoi_volume_A3": 15.9, "from_the_nearest_Cu_site_A": 0.94, "Bader_charge_e": -0.59}, "emptiest_Cu_site_before_it_was_emptied": {"height_A": 0.14, "neighbours_A": {"Cu": [2.41, 2.44, 2.49, 2.49, 2.53, 2.53, 2.54, 2.54, 2.55, 2.55, 2.56]}, "next_atom_beyond_those_A": 3.46, "Voronoi_volume_A3": 11.7}, "nearest_atom_to_that_site_now_A": 1.53, "Cl_to_that_A": 1.53, "over_the_lowest_form_eV": {"r²SCAN": 0.01}}, {"form": "D", "Cl": {"height_A": 1.83, "neighbours_A": {"Cu": [2.28, 2.36, 2.43, 2.43, 2.54]}, "next_atom_beyond_those_A": 2.85, "Voronoi_volume_A3": 15.6, "from_the_nearest_Cu_site_A": 0.82, "Bader_charge_e": -0.6}, "emptiest_Cu_site_before_it_was_emptied": {"height_A": 2.53, "neighbours_A": {"Cu": [2.41, 2.46, 2.48, 2.5, 2.5, 2.53, 2.53, 2.53, 2.53, 2.58, 2.58]}, "next_atom_beyond_those_A": 3.49, "Voronoi_volume_A3": 11.7}, "nearest_atom_to_that_site_now_A": 1.75, "Cl_to_that_A": 1.75, "over_the_lowest_form_eV": {"r²SCAN": 0.21}}, {"form": "E", "Cl": {"height_A": 1.7, "neighbours_A": {"Cu": [2.32, 2.32, 2.34]}, "next_atom_beyond_those_A": 2.8, "Voronoi_volume_A3": 15.5, "from_the_nearest_Cu_site_A": 1.14, "Bader_charge_e": -0.57}, "emptiest_Cu_site_before_it_was_emptied": {"height_A": 2.53, "neighbours_A": {"Cu": [2.41, 2.46, 2.48, 2.5, 2.5, 2.53, 2.53, 2.53, 2.53, 2.58, 2.58]}, "next_atom_beyond_those_A": 3.49, "Voronoi_volume_A3": 11.7}, "nearest_atom_to_that_site_now_A": 1.35, "Cl_to_that_A": 1.35, "over_the_lowest_form_eV": {"r²SCAN": 0.28}}, {"form": "F", "Cl": {"height_A": 2.24, "neighbours_A": {"Cu": [2.31, 2.31, 2.34, 2.44, 2.61, 2.78, 2.84, 2.85]}, "next_atom_beyond_those_A": 3.04, "Voronoi_volume_A3": 14.3, "from_the_nearest_Cu_site_A": 1.23, "Bader_charge_e": -0.61}, "emptiest_Cu_site_before_it_was_emptied": {"height_A": 1.56, "neighbours_A": {"Cu": [2.51, 2.51, 2.53, 2.53, 2.55, 2.55, 2.58, 2.58, 2.63, 2.63, 2.68, 2.79, 2.79]}, "next_atom_beyond_those_A": 3.61, "Voronoi_volume_A3": 12.1}, "nearest_atom_to_that_site_now_A": 1.76, "Cl_to_that_A": 2.41, "host_atoms_well_off_their_sites": 4, "over_the_lowest_form_eV": {"r²SCAN": 0.57}}, {"form": "G", "Cl": {"height_A": 1.14, "neighbours_A": {"Cu": [2.3, 2.31, 2.35, 2.44, 2.62, 2.8, 2.84, 2.84]}, "next_atom_beyond_those_A": 3.05, "Voronoi_volume_A3": 14.3, "from_the_nearest_Cu_site_A": 0.42, "Bader_charge_e": -0.61}, "emptiest_Cu_site_before_it_was_emptied": {"height_A": 2.53, "neighbours_A": {"Cu": [2.41, 2.46, 2.48, 2.5, 2.5, 2.53, 2.53, 2.53, 2.53, 2.58, 2.58]}, "next_atom_beyond_those_A": 3.49, "Voronoi_volume_A3": 11.7}, "nearest_atom_to_that_site_now_A": 2.01, "Cl_to_that_A": 3.23, "over_the_lowest_form_eV": {"r²SCAN": 0.58}}], "lowest_form_over_the_lowest_state_of_Cl_here_eV": {"r²SCAN": 0.23, "PBEsol": 0.33, "RPBE": 0.17}, "main_hops": [{"hop": 1, "between_forms": ["F", "one that isn't listed"], "atoms_that_move_A": [["Cu", 2.77]], "Cu_at_the_top": {"height_A": 2.06, "neighbours_A": {"Cl": [2.34], "Cu": [2.37, 2.38, 2.42, 2.62, 2.62, 2.74, 2.8, 2.92]}, "next_atom_beyond_those_A": 3.09, "Voronoi_volume_A3": 14.7, "Bader_charge_e": 0.17}, "top_over_the_lowest_form_eV": {"r²SCAN": 0.76}}, {"hop": 2, "between_forms": ["F", "D"], "atoms_that_move_A": [["Cl", 1.8], ["Cu", 1.41], ["Cu", 1.4], ["Cu", 1.39], ["Cu", 0.98]], "Cl_at_the_top": {"height_A": 2.21, "neighbours_A": {"Cu": [2.29, 2.3, 2.34, 2.35]}, "next_atom_beyond_those_A": 2.78, "Voronoi_volume_A3": 14.9, "Bader_charge_e": -0.6}, "top_over_its_two_ends_eV": {"r²SCAN": [0.23, 0.59]}, "top_over_the_lowest_form_eV": {"r²SCAN": 0.8}}, {"hop": 3, "between_forms": ["one that isn't listed", "one that isn't listed"], "atoms_that_move_A": [["Cu", 2.44], ["Cl", 1.25]], "Cl_at_the_top": {"height_A": 0.72, "neighbours_A": {"Cu": [2.24, 2.38, 2.49, 2.53, 2.54, 2.54, 2.67, 2.77]}, "next_atom_beyond_those_A": 2.92, "Voronoi_volume_A3": 13.1, "Bader_charge_e": -0.63}, "top_over_the_lowest_form_eV": {"r²SCAN": 0.95}}, {"hop": 4, "between_forms": ["E", "one that isn't listed"], "atoms_that_move_A": [["Cu", 2.57], ["Cl", 0.93]], "Cl_at_the_top": {"height_A": 1.13, "neighbours_A": {"Cu": [2.33, 2.49, 2.49, 2.49, 2.49, 2.54, 2.54, 2.61, 2.61, 2.78]}, "next_atom_beyond_those_A": 3.42, "Voronoi_volume_A3": 12.3, "Bader_charge_e": -0.64}, "top_over_the_lowest_form_eV": {"r²SCAN": 0.96}}, {"hop": 5, "between_forms": ["one that isn't listed", "one that isn't listed"], "atoms_that_move_A": [["Cu", 2.48]], "Cu_at_the_top": {"height_A": 0.06, "neighbours_A": {"Cu": [2.29, 2.35, 2.42, 2.51, 2.61], "Cl": [2.36]}, "next_atom_beyond_those_A": 2.88, "Voronoi_volume_A3": 14.1, "Bader_charge_e": 0.15}, "top_over_the_lowest_form_eV": {"r²SCAN": 0.99}}, {"hop": 6, "between_forms": ["E", "G"], "atoms_that_move_A": [["Cu", 2.66], ["Cl", 1.19]], "Cl_at_the_top": {"height_A": 1.35, "neighbours_A": {"Cu": [2.39, 2.42, 2.45, 2.52, 2.55, 2.61, 2.64, 2.73, 2.73, 2.74]}, "next_atom_beyond_those_A": 3.1, "Voronoi_volume_A3": 13.2, "Bader_charge_e": -0.61}, "top_over_its_two_ends_eV": {"r²SCAN": [0.75, 0.45]}, "top_over_the_lowest_form_eV": {"r²SCAN": 1.03}}], "lowest_route_along_[1-10]": {"highest_hop": 2, "migration_barrier_eV": {"r²SCAN": 0.8, "PBEsol": 0.85, "RPBE": 0.7}}, "lowest_route_along_[11-1]": {"hops_in_a_repeat": 13, "repeat_A": {"[1-10]": 0.0, "[11-1]": 6.19}, "highest_hop": 6, "migration_barrier_eV": {"r²SCAN": 1.03, "PBEsol": 0.96, "RPBE": 0.9}}}, {"defect": "Cl as an interstitial, or on a site beside an interstitial Cu atom", "searched": {"PET-MAD": {"starts": 179, "forms": 44, "paths": 435}, "r²SCAN": {"forms": 10, "paths": 9, "further_tops_looked_at": 23}}, "forms": [{"form": "A", "Cl": {"height_A": 1.5, "neighbours_A": {"Cu": [2.28, 2.3, 2.3, 2.3, 2.37]}, "next_atom_beyond_those_A": 2.88, "Voronoi_volume_A3": 13.3, "from_the_nearest_Cu_site_A": 1.43, "Bader_charge_e": -0.6}, "host_atoms_well_off_their_sites": 2, "over_the_lowest_form_eV": {"r²SCAN": 0.0}}, {"form": "B", "Cl": {"height_A": 0.19, "neighbours_A": {"Cu": [2.39, 2.41, 2.42, 2.54, 2.69, 2.71, 2.78, 2.84, 2.92]}, "next_atom_beyond_those_A": 3.09, "Voronoi_volume_A3": 14.5, "from_the_nearest_Cu_site_A": 0.8, "Bader_charge_e": -0.61}, "Cu_atom_farthest_off_a_site": {"height_A": 0.12, "neighbours_A": {"Cu": [2.23, 2.23, 2.33, 2.36, 2.36, 2.44, 2.49, 2.49, 2.7, 2.8]}, "next_atom_beyond_those_A": 3.34, "Voronoi_volume_A3": 11.0, "from_the_nearest_Cu_site_A": 1.34}, "Cl_to_that_A": 3.6, "host_atoms_well_off_their_sites": 2, "over_the_lowest_form_eV": {"r²SCAN": 0.16}}, {"form": "C", "Cl": {"height_A": 0.82, "neighbours_A": {"Cu": [2.18, 2.23, 2.24, 2.26, 2.27]}, "next_atom_beyond_those_A": 2.91, "Voronoi_volume_A3": 12.2, "from_the_nearest_Cu_site_A": 1.11, "Bader_charge_e": -0.62}, "Cu_atom_farthest_off_a_site": {"height_A": 0.06, "neighbours_A": {"Cl": [2.26], "Cu": [2.27, 2.47, 2.49, 2.49, 2.5, 2.51, 2.58, 2.59]}, "next_atom_beyond_those_A": 3.09, "Voronoi_volume_A3": 11.9, "from_the_nearest_Cu_site_A": 1.23}, "Cl_to_that_A": 2.26, "host_atoms_well_off_their_sites": 6, "over_the_lowest_form_eV": {"r²SCAN": 0.37}}, {"form": "D", "Cl": {"height_A": 0.43, "neighbours_A": {"Cu": [2.34, 2.36, 2.37, 2.41, 2.42]}, "next_atom_beyond_those_A": 2.68, "Voronoi_volume_A3": 13.3, "from_the_nearest_Cu_site_A": 0.46, "Bader_charge_e": -0.6}, "Cu_atom_farthest_off_a_site": {"height_A": 0.09, "neighbours_A": {"Cu": [2.24, 2.25, 2.32, 2.4, 2.45, 2.5, 2.59, 2.75, 2.83], "Cl": [2.34]}, "next_atom_beyond_those_A": 3.43, "Voronoi_volume_A3": 11.2, "from_the_nearest_Cu_site_A": 1.33}, "Cl_to_that_A": 2.34, "host_atoms_well_off_their_sites": 2, "over_the_lowest_form_eV": {"r²SCAN": 0.43}}], "lowest_form_over_the_lowest_state_of_Cl_here_eV": {"r²SCAN": 0.67, "PBEsol": 0.71, "RPBE": 0.61}, "main_hops": [{"hop": 1, "between_forms": ["C", "C"], "atoms_that_move_A": [["Cl", 2.56]], "Cl_at_the_top": {"height_A": 0.98, "neighbours_A": {"Cu": [2.19, 2.19, 2.27, 2.36, 2.53, 2.57]}, "next_atom_beyond_those_A": 2.74, "Voronoi_volume_A3": 12.0, "Bader_charge_e": -0.64}, "top_over_its_two_ends_eV": {"r²SCAN": [0.04, 0.04]}, "top_over_the_lowest_form_eV": {"r²SCAN": 0.41}}, {"hop": 2, "between_forms": ["D", "C"], "atoms_that_move_A": [["Cu", 1.21], ["Cl", 1.07]], "Cl_at_the_top": {"height_A": 0.62, "neighbours_A": {"Cu": [2.24, 2.26, 2.28, 2.4, 2.51, 2.54, 2.59]}, "next_atom_beyond_those_A": 2.94, "Voronoi_volume_A3": 12.5, "Bader_charge_e": -0.62}, "top_over_its_two_ends_eV": {"r²SCAN": [0.09, 0.15]}, "top_over_the_lowest_form_eV": {"r²SCAN": 0.53}}, {"hop": 3, "between_forms": ["one that isn't listed", "one that isn't listed"], "atoms_that_move_A": [["Cu", 1.44], ["Cu", 1.34]], "Cu_at_the_top": {"height_A": 0.59, "neighbours_A": {"Cu": [2.28, 2.32, 2.35, 2.43, 2.48, 2.6, 2.62, 2.91, 2.94], "Cl": [2.42]}, "next_atom_beyond_those_A": 3.29, "Voronoi_volume_A3": 12.1, "Bader_charge_e": 0.08}, "top_over_the_lowest_form_eV": {"r²SCAN": 0.55}}, {"hop": 4, "between_forms": ["B", "one that isn't listed"], "atoms_that_move_A": [["Cu", 1.51], ["Cu", 1.45]], "Cu_at_the_top": {"height_A": 0.6, "neighbours_A": {"Cu": [2.28, 2.32, 2.35, 2.43, 2.49, 2.59, 2.63, 2.92, 2.94], "Cl": [2.42]}, "next_atom_beyond_those_A": 3.28, "Voronoi_volume_A3": 12.1, "Bader_charge_e": 0.09}, "top_over_the_lowest_form_eV": {"r²SCAN": 0.56}}, {"hop": 5, "between_forms": ["D", "B"], "atoms_that_move_A": [["Cu", 2.53], ["Cl", 0.89]], "Cl_at_the_top": {"height_A": 0.19, "neighbours_A": {"Cu": [2.4, 2.45, 2.47, 2.59, 2.63, 2.68, 2.83, 2.87, 2.89, 2.95]}, "next_atom_beyond_those_A": 3.07, "Voronoi_volume_A3": 14.4, "Bader_charge_e": -0.6}, "top_over_its_two_ends_eV": {"r²SCAN": [0.21, 0.48]}, "top_over_the_lowest_form_eV": {"r²SCAN": 0.64}}, {"hop": 6, "between_forms": ["one that isn't listed", "one that isn't listed"], "atoms_that_move_A": [["Cu", 2.55], ["Cl", 0.9]], "Cl_at_the_top": {"height_A": 1.01, "neighbours_A": {"Cu": [2.4, 2.45, 2.47, 2.58, 2.63, 2.69, 2.82, 2.88, 2.89, 2.96]}, "next_atom_beyond_those_A": 3.06, "Voronoi_volume_A3": 14.4, "Bader_charge_e": -0.6}, "top_over_the_lowest_form_eV": {"r²SCAN": 0.65}}], "lowest_route_along_[1-10]": {"hops_in_a_repeat": 1, "repeat_A": {"[1-10]": 2.53, "[11-1]": 0.0}, "highest_hop": 1, "migration_barrier_eV": {"r²SCAN": 0.41, "PBEsol": 0.31, "RPBE": 0.35}}, "lowest_route_along_[11-1]": {"hops_in_a_repeat": 8, "repeat_A": {"[1-10]": 0.0, "[11-1]": 6.19}, "highest_hop": 6, "migration_barrier_eV": {"r²SCAN": 0.65, "PBEsol": 0.68, "RPBE": 0.54}}}], "result": {"in the perfect crystal": {"carried_in_r²SCAN_by": "Cl in place of Cu, with one Cu vacancy", "activation_energy_eV": {"r²SCAN": 1.44, "PBEsol": 1.6, "RPBE": 1.24}}, "along [1-10]": {"carried_in_r²SCAN_by": "Cl in place of Cu, with one Cu vacancy", "activation_energy_eV": {"r²SCAN": 1.03, "PBEsol": 1.03, "RPBE": 0.87}}, "along [11-1]": {"carried_in_r²SCAN_by": "Cl in place of Cu, with one Cu vacancy", "activation_energy_eV": {"r²SCAN": 1.26, "PBEsol": 1.29, "RPBE": 1.07}}, "segregation_energy_eV_negative_if_bound": {"r²SCAN": -0.64, "PBEsol": -0.5, "RPBE": -0.53}, "easiest_top_over_the_lowest_state_in_the_perfect_crystal_eV": {"r²SCAN": 0.39, "PBEsol": 0.53, "RPBE": 0.34}, "easiest_direction_less_the_perfect_crystal_eV": {"r²SCAN": -0.41, "PBEsol": -0.57, "RPBE": -0.37}, "agreement": "The methods agree on the sign. In r²SCAN, PBEsol and RPBE the activation energy is lower along the boundary. They span 0.20 eV, or 35% of the largest.", "with_the_segregation_energy_counted": {"about": "That difference plus the segregation energy is the change in the activation energy of the flux of Cl, while it's dilute and in equilibrium with the perfect crystal. A strongly bound one soon fills its sites, and then gains less.", "easiest_direction_less_the_perfect_crystal_eV": {"r²SCAN": -1.06, "PBEsol": -1.07, "RPBE": -0.9}, "agreement": "The methods agree on the sign. In r²SCAN, PBEsol and RPBE that flux has a lower activation energy along the boundary. They span 0.17 eV, or 16% of the largest."}, "log10_rates": {"about": "The common logarithm of (kT/h) exp(−E/kT), per second, with that activation energy as E. The prefactor is assumed, and entropies and correlation are left out, so it may be off by a few powers of ten.", "at_100_C": {"easiest direction": {"r²SCAN": -1.0, "PBEsol": -1.0, "RPBE": 1.1, "spread": 2.1}, "perfect crystal": {"r²SCAN": -6.6, "PBEsol": -8.7, "RPBE": -3.9, "spread": 4.8}}, "at_400_C": {"easiest direction": {"r²SCAN": 5.4, "PBEsol": 5.4, "RPBE": 6.6, "spread": 1.2}, "perfect crystal": {"r²SCAN": 2.4, "PBEsol": 1.2, "RPBE": 3.9, "spread": 2.7}}}}, "structures": {"of": "Cl in place of Cu, with one Cu vacancy, at the boundary, relaxed in r²SCAN", "cell_A": [[5.0567, 6.1932, 0.0], [-5.0567, 6.1932, 0.0], [0.0, 0.0, 42.5377]], "boundary_at_z_A": 21.27, "symbols": "Cu Cu Cu Cu Cu Cu Cu Cu Cu Cu Cu Cu Cu Cu Cu Cu Cu Cu Cu Cu Cu Cu Cu Cu Cu Cu Cu Cu Cu Cu Cu Cu Cu Cu Cu Cu Cu Cu Cu Cu Cu Cu Cu Cu Cu Cu Cu Cu Cu Cu Cu Cu Cu Cu Cu Cu Cu Cu Cu Cu Cu Cu Cu Cu Cu Cu Cu Cu Cu Cu Cu Cu Cu Cu Cu Cu Cu Cu Cu Cu Cu Cu Cu Cu Cu Cu Cu Cu Cu Cu Cu Cu Cu Cu Cu Cu Cu Cu Cu Cu Cu Cu Cu Cu Cu Cu Cu Cu Cu Cu Cu Cu Cu Cu Cu Cu Cu Cu Cu Cu Cu Cu Cu Cu Cu Cu Cu Cu Cu Cu Cu Cu Cu Cu Cu Cu Cu Cu Cu Cu Cu Cu Cu Cu Cu Cu Cu Cu Cu Cu Cu Cu Cu Cu Cu Cu Cu Cu Cu Cu Cu Cu Cu Cu Cu Cu Cu Cu Cu Cu Cu Cu Cu Cu Cu Cu Cu Cu Cu Cu Cu Cu Cu Cu Cu Cu Cu Cu Cu Cu Cu Cu Cu Cu Cu Cu Cu Cu Cu Cu Cu Cu Cu Cu Cu Cu Cu Cu Cu Cu Cu Cu Cu Cu Cu Cu Cu Cu Cu Cu Cu Cu Cu Cu Cu Cu Cu Cu Cu Cu Cl", "lowest_form_A": [[-1.26, 10.34, 0.87], [-2.53, 6.25, 0.92], [-2.53, 9.82, 40.98], [-1.26, 11.95, 41.42], [-1.26, 8.12, 42.4], [1.26, 4.15, 0.87], [0.0, 0.06, 0.92], [0.0, 3.63, 40.98], [1.26, 5.76, 41.42], [1.26, 1.93, 42.4], [1.26, 10.34, 0.87], [0.0, 6.25, 0.92], [0.0, 9.82, 40.98], [1.26, 11.95, 41.42], [1.26, 8.12, 42.4], [3.79, 10.34, 0.87], [2.53, 6.25, 0.92], [2.53, 9.82, 40.98], [3.79, 11.95, 41.42], [3.79, 8.12, 42.4], [-2.53, 8.52, 2.02], [-1.26, 6.56, 2.95], [-2.52, 10.67, 3.25], [-1.26, 8.7, 4.21], [-2.52, 6.64, 5.02], [-1.26, 10.77, 5.56], [-2.52, 8.73, 6.39], [-1.26, 6.65, 7.15], [-2.53, 10.78, 7.8], [-1.26, 8.73, 8.57], [-2.53, 6.66, 9.31], [-1.26, 10.79, 10.01], [-2.53, 8.73, 10.76], [-1.26, 6.66, 11.49], [-2.53, 10.79, 12.2], [-1.27, 8.73, 12.94], [-2.53, 6.66, 13.66], [-1.27, 10.79, 14.38], [-2.53, 8.73, 15.14], [-1.27, 6.66, 15.83], [-2.53, 10.79, 16.58], [-1.26, 8.71, 17.34], [-2.53, 6.66, 18.01], [-1.27, 10.77, 18.74], [-2.53, 8.74, 19.58], [-1.33, 6.64, 20.13], [-1.29, 10.24, 21.15], [-1.32, 8.06, 22.36], [-2.56, 10.05, 23.32], [-1.33, 12.09, 24.08], [-2.56, 7.96, 24.71], [-1.3, 10.01, 25.52], [-2.55, 12.07, 26.27], [-1.29, 7.93, 26.94], [-2.56, 9.98, 27.7], [-1.29, 12.04, 28.44], [-2.55, 7.91, 29.14], [-1.29, 9.96, 29.89], [-2.55, 12.02, 30.62], [-1.28, 7.89, 31.34], [-2.55, 9.94, 32.08], [-1.28, 12.0, 32.8], [-2.54, 7.87, 33.52], [-1.28, 9.92, 34.27], [-2.54, 11.98, 34.98], [-1.27, 7.85, 35.69], [-2.54, 9.9, 36.47], [-1.27, 11.96, 37.15], [-2.53, 7.83, 37.86], [-1.27, 9.88, 38.69], [-2.53, 11.93, 39.31], [-1.27, 7.81, 40.02], [0.0, 2.32, 2.02], [1.27, 0.37, 2.95], [0.0, 4.48, 3.25], [1.27, 2.5, 4.21], [0.0, 0.44, 5.02], [1.27, 4.57, 5.56], [0.0, 2.53, 6.39], [1.27, 0.46, 7.15], [0.0, 4.59, 7.8], [1.27, 2.53, 8.57], [0.0, 0.46, 9.31], [1.26, 4.6, 10.01], [0.0, 2.53, 10.76], [1.26, 0.47, 11.48], [0.0, 4.6, 12.2], [1.26, 2.53, 12.95], [0.0, 0.47, 13.66], [1.26, 4.6, 14.39], [0.0, 2.54, 15.14], [1.26, 0.47, 15.84], [-0.0, 4.6, 16.58], [1.27, 2.53, 17.34], [0.01, 0.46, 18.0], [1.26, 4.57, 18.76], [-0.01, 2.53, 19.56], [1.26, 0.46, 20.15], [1.23, 3.91, 21.19], [1.23, 1.82, 22.46], [-0.08, 5.91, 22.09], [-0.02, 3.82, 23.36], [1.25, 5.89, 24.12], [-0.04, 1.75, 24.74], [1.24, 3.81, 25.52], [-0.02, 5.87, 26.28], [1.24, 1.74, 26.94], [-0.02, 3.79, 27.71], [1.24, 5.85, 28.44], [-0.02, 1.72, 29.15], [1.25, 3.77, 29.89], [-0.02, 5.83, 30.62], [1.25, 1.69, 31.34], [-0.02, 3.75, 32.08], [1.25, 5.81, 32.8], [-0.01, 1.67, 33.52], [1.25, 3.73, 34.26], [-0.01, 5.79, 34.98], [1.25, 1.66, 35.69], [-0.01, 3.71, 36.47], [1.26, 5.76, 37.15], [-0.01, 1.64, 37.86], [1.26, 3.69, 38.69], [-0.0, 5.74, 39.31], [1.26, 1.61, 40.02], [0.0, 8.52, 2.02], [1.27, 6.56, 2.95], [0.0, 10.67, 3.25], [1.27, 8.7, 4.21], [0.0, 6.64, 5.02], [1.27, 10.77, 5.56], [0.0, 8.73, 6.39], [1.27, 6.65, 7.15], [0.0, 10.78, 7.8], [1.27, 8.73, 8.57], [0.0, 6.66, 9.31], [1.26, 10.79, 10.01], [0.0, 8.73, 10.76], [1.26, 6.66, 11.49], [-0.0, 10.79, 12.2], [1.26, 8.73, 12.94], [0.0, 6.66, 13.67], [1.26, 10.79, 14.38], [-0.0, 8.73, 15.13], [1.26, 6.66, 15.85], [0.0, 10.79, 16.56], [1.25, 8.72, 17.34], [-0.0, 6.66, 18.02], [1.26, 10.77, 18.76], [-0.04, 8.73, 19.55], [1.23, 10.18, 21.16], [1.22, 8.05, 22.59], [0.01, 12.12, 22.09], [-0.05, 10.02, 23.35], [1.24, 12.08, 24.16], [-0.04, 7.95, 24.73], [1.23, 10.0, 25.54], [-0.04, 12.06, 26.27], [1.24, 7.93, 26.96], [-0.03, 9.98, 27.71], [1.24, 12.04, 28.44], [-0.02, 7.91, 29.15], [1.24, 9.96, 29.89], [-0.02, 12.02, 30.62], [1.24, 7.89, 31.34], [-0.02, 9.94, 32.08], [1.25, 12.0, 32.8], [-0.02, 7.87, 33.52], [1.25, 9.92, 34.26], [-0.01, 11.98, 34.98], [1.25, 7.85, 35.69], [-0.01, 9.9, 36.47], [1.26, 11.96, 37.15], [-0.01, 7.83, 37.86], [1.26, 9.88, 38.69], [-0.0, 11.93, 39.31], [1.26, 7.81, 40.02], [2.53, 8.52, 2.02], [3.8, 6.56, 2.95], [2.53, 10.67, 3.25], [3.8, 8.7, 4.21], [2.53, 6.64, 5.02], [3.8, 10.77, 5.56], [2.53, 8.73, 6.39], [3.79, 6.65, 7.15], [2.53, 10.78, 7.8], [3.79, 8.73, 8.57], [2.53, 6.66, 9.31], [3.79, 10.79, 10.01], [2.53, 8.73, 10.76], [3.79, 6.66, 11.49], [2.53, 10.79, 12.2], [3.79, 8.73, 12.94], [2.53, 6.66, 13.67], [3.79, 10.79, 14.39], [2.52, 8.73, 15.14], [3.8, 6.66, 15.83], [2.52, 10.79, 16.57], [3.79, 8.72, 17.33], [2.53, 6.65, 17.99], [3.8, 10.78, 18.77], [2.53, 8.76, 19.52], [3.89, 6.63, 20.15], [3.76, 10.17, 21.16], [3.78, 8.0, 22.49], [2.51, 12.12, 22.08], [2.5, 10.01, 23.36], [3.77, 12.09, 24.16], [2.51, 7.95, 24.75], [3.76, 10.0, 25.55], [2.5, 12.06, 26.28], [3.77, 7.93, 26.96], [2.5, 9.98, 27.72], [3.77, 12.04, 28.44], [2.5, 7.91, 29.16], [3.77, 9.96, 29.89], [2.51, 12.02, 30.62], [3.77, 7.89, 31.34], [2.51, 9.94, 32.08], [3.78, 12.0, 32.8], [2.51, 7.87, 33.52], [3.78, 9.92, 34.26], [2.52, 11.98, 34.98], [3.78, 7.85, 35.69], [2.52, 9.9, 36.47], [3.78, 11.96, 37.15], [2.52, 7.83, 37.86], [3.79, 9.88, 38.69], [2.52, 11.93, 39.31], [3.79, 7.81, 40.02], [-3.36, 12.8, 20.78]], "top_of_the_easiest_route_A": [[-1.26, 10.34, 0.87], [-2.53, 6.25, 0.92], [-2.53, 9.82, 40.98], [-1.26, 11.95, 41.42], [-1.26, 8.12, 42.4], [1.26, 4.15, 0.87], [0.0, 0.06, 0.92], [0.0, 3.63, 40.98], [1.26, 5.76, 41.42], [1.26, 1.93, 42.4], [1.26, 10.34, 0.87], [0.0, 6.25, 0.92], [0.0, 9.82, 40.98], [1.26, 11.95, 41.42], [1.26, 8.12, 42.4], [3.79, 10.34, 0.87], [2.53, 6.25, 0.92], [2.53, 9.82, 40.98], [3.79, 11.95, 41.42], [3.79, 8.12, 42.4], [-2.52, 8.52, 2.02], [-1.25, 6.57, 2.95], [-2.51, 10.68, 3.24], [-1.25, 8.7, 4.2], [-2.51, 6.65, 5.02], [-1.24, 10.78, 5.55], [-2.5, 8.74, 6.38], [-1.24, 6.66, 7.14], [-2.5, 10.79, 7.79], [-1.23, 8.74, 8.57], [-2.5, 6.67, 9.29], [-1.23, 10.8, 10.0], [-2.49, 8.74, 10.74], [-1.23, 6.67, 11.47], [-2.48, 10.8, 12.18], [-1.22, 8.73, 12.93], [-2.48, 6.66, 13.64], [-1.2, 10.79, 14.37], [-2.52, 8.72, 15.09], [-1.21, 6.65, 15.82], [-2.46, 10.8, 16.46], [-1.29, 8.68, 17.2], [-2.52, 6.65, 17.96], [-3.27, 10.49, 18.77], [-1.39, 6.36, 20.07], [-1.38, 10.15, 21.31], [-1.33, 8.0, 22.51], [-2.59, 12.12, 22.09], [-2.62, 9.98, 23.38], [-1.32, 12.05, 24.17], [-2.59, 7.91, 24.74], [-1.32, 9.95, 25.55], [-2.58, 12.02, 26.29], [-1.31, 7.89, 26.96], [-2.58, 9.94, 27.72], [-1.3, 12.0, 28.45], [-2.57, 7.87, 29.16], [-1.3, 9.93, 29.9], [-2.56, 11.99, 30.63], [-1.29, 7.86, 31.34], [-2.56, 9.91, 32.08], [-1.29, 11.97, 32.81], [-2.55, 7.84, 33.52], [-1.28, 9.9, 34.27], [-2.55, 11.96, 34.99], [-1.28, 7.83, 35.7], [-2.54, 9.89, 36.47], [-1.28, 11.94, 37.16], [-2.54, 7.82, 37.86], [-1.27, 9.87, 38.69], [-2.53, 11.92, 39.31], [-1.27, 7.8, 40.02], [0.01, 2.32, 2.02], [1.27, 0.37, 2.95], [0.01, 4.48, 3.24], [1.28, 2.51, 4.2], [0.02, 0.45, 5.02], [1.29, 4.58, 5.55], [0.02, 2.54, 6.38], [1.29, 0.47, 7.14], [0.03, 4.6, 7.79], [1.29, 2.54, 8.56], [0.03, 0.47, 9.3], [1.3, 4.6, 9.99], [0.03, 2.54, 10.74], [1.3, 0.48, 11.46], [0.04, 4.6, 12.17], [1.3, 2.54, 12.92], [0.05, 0.48, 13.65], [1.3, 4.61, 14.34], [0.01, 2.54, 15.12], [1.31, 0.46, 15.82], [0.11, 4.6, 16.55], [1.23, 2.49, 17.3], [0.04, 0.45, 18.0], [0.02, 2.29, 19.76], [1.24, 0.27, 20.12], [1.14, 3.99, 21.15], [1.21, 1.84, 22.38], [-0.07, 5.96, 22.06], [-0.07, 3.81, 23.33], [1.2, 5.86, 24.16], [-0.05, 1.73, 24.69], [1.2, 3.76, 25.54], [-0.05, 5.83, 26.31], [1.21, 1.69, 26.95], [-0.04, 3.75, 27.73], [1.23, 5.81, 28.46], [-0.04, 1.68, 29.15], [1.23, 3.73, 29.91], [-0.03, 5.8, 30.63], [1.23, 1.66, 31.34], [-0.03, 3.72, 32.09], [1.24, 5.78, 32.81], [-0.02, 1.65, 33.52], [1.24, 3.71, 34.27], [-0.02, 5.77, 34.98], [1.25, 1.64, 35.7], [-0.01, 3.69, 36.47], [1.25, 5.75, 37.16], [-0.01, 1.62, 37.86], [1.26, 3.68, 38.69], [-0.0, 5.73, 39.31], [1.26, 1.61, 40.02], [0.01, 8.52, 2.02], [1.27, 6.57, 2.95], [0.01, 10.68, 3.24], [1.28, 8.7, 4.2], [0.02, 6.65, 5.02], [1.28, 10.78, 5.55], [0.02, 8.74, 6.38], [1.29, 6.66, 7.14], [0.03, 10.79, 7.79], [1.29, 8.74, 8.56], [0.03, 6.67, 9.3], [1.3, 10.8, 9.99], [0.04, 8.74, 10.75], [1.3, 6.67, 11.48], [0.05, 10.8, 12.19], [1.31, 8.73, 12.94], [0.04, 6.67, 13.64], [1.34, 10.79, 14.37], [0.06, 8.74, 15.13], [1.3, 6.68, 15.83], [0.11, 10.8, 16.55], [1.32, 8.74, 17.4], [0.01, 6.71, 18.0], [2.05, 10.65, 18.94], [0.04, 8.28, 20.29], [1.23, 6.25, 20.04], [1.23, 10.2, 21.23], [1.23, 8.02, 22.47], [-0.05, 12.13, 22.1], [-0.05, 9.99, 23.39], [1.21, 12.04, 24.18], [-0.05, 7.92, 24.76], [1.22, 9.95, 25.55], [-0.05, 12.02, 26.29], [1.23, 7.88, 26.96], [-0.04, 9.94, 27.72], [1.22, 12.0, 28.46], [-0.04, 7.87, 29.16], [1.23, 9.93, 29.9], [-0.03, 11.99, 30.63], [1.24, 7.86, 31.34], [-0.03, 9.91, 32.08], [1.24, 11.97, 32.81], [-0.02, 7.84, 33.52], [1.24, 9.9, 34.27], [-0.02, 11.96, 34.99], [1.25, 7.83, 35.7], [-0.01, 9.89, 36.47], [1.25, 11.94, 37.16], [-0.01, 7.82, 37.86], [1.26, 9.87, 38.69], [-0.0, 11.92, 39.31], [1.26, 7.8, 40.02], [2.54, 8.52, 2.02], [3.8, 6.57, 2.95], [2.54, 10.68, 3.24], [3.81, 8.7, 4.2], [2.55, 6.65, 5.02], [3.81, 10.78, 5.55], [2.55, 8.74, 6.38], [3.82, 6.66, 7.14], [2.55, 10.79, 7.78], [3.82, 8.74, 8.56], [2.56, 6.67, 9.3], [3.82, 10.8, 9.99], [2.56, 8.73, 10.75], [3.83, 6.67, 11.48], [2.57, 10.8, 12.18], [3.83, 8.74, 12.94], [2.58, 6.67, 13.66], [3.85, 10.8, 14.37], [2.58, 8.73, 15.16], [3.85, 6.67, 15.85], [2.64, 10.77, 16.58], [3.79, 8.73, 17.46], [2.54, 6.64, 17.97], [4.49, 10.65, 18.86], [2.49, 8.42, 19.82], [3.77, 6.38, 20.08], [3.69, 10.19, 21.12], [3.75, 8.02, 22.34], [2.47, 12.13, 22.12], [2.49, 9.99, 23.37], [3.75, 12.05, 24.18], [2.49, 7.91, 24.71], [3.75, 9.95, 25.55], [2.48, 12.02, 26.3], [3.75, 7.89, 26.94], [2.49, 9.94, 27.73], [3.75, 12.0, 28.46], [2.5, 7.87, 29.16], [3.76, 9.93, 29.9], [2.5, 11.99, 30.63], [3.76, 7.85, 31.34], [2.5, 9.91, 32.08], [3.77, 11.97, 32.81], [2.51, 7.84, 33.52], [3.77, 9.9, 34.27], [2.51, 11.96, 34.98], [3.78, 7.83, 35.7], [2.51, 9.89, 36.47], [3.78, 11.94, 37.16], [2.52, 7.82, 37.86], [3.78, 9.87, 38.69], [2.52, 11.92, 39.31], [3.79, 7.8, 40.02], [-0.99, 10.0, 19.06]]}, "notes_on_the_results": {"doubts": ["For Cl on a site, at the boundary: in its lowest form the two sides have sheared by 0.5 Å, which one defect couldn't do to a wide boundary, so its energy depends on the cell's coverage.", "For Cl in place of Cu, with one Cu vacancy, at the boundary: its highest hop along [1-10] moves 5 atoms at once, by 7.0 Å in all, in a cell only 8.0 Å wide, so its barrier may depend on that width.", "For Cl as an interstitial, or on a site beside an interstitial Cu atom, at the boundary: at its highest point in either direction the two sides have sheared by 0.6 Å, which one defect couldn't do to a wide boundary, so that barrier may depend on the cell's width."]}, "run_times": ["search for forms and paths on the learned potential PET-MAD, 29 runs (107 to 233 atoms): 2 to 2,142 s each on 8 vCPUs (AMD EPYC, AMD EPYC 9755, Intel Xeon).", "search for forms and paths on the learned potential PET-MAD, 4 runs (231 to 233 atoms): 45 to 5,795 s each on 16 vCPUs (AMD EPYC, AMD EPYC 9755).", "r²SCAN relaxations of forms, paths and saddles in the DFT code, 86 runs (231 to 233 atoms): 173 to 3,523 s each on 16 vCPUs (AMD EPYC, AMD EPYC 9755, Intel Xeon, Intel Xeon 6975P-C, Intel Xeon Platinum 8259CL, Intel Xeon Platinum 8375C, Intel Xeon Platinum 8488C).", "r²SCAN single point, with a search for lower electronic states, in the DFT code, 28 runs (107 to 233 atoms): 32 to 129 s each on one H100.", "PBEsol stresses of the perfect crystal, for its lattice, in the DFT code (1 atoms): 4 s on 16 vCPUs (AMD EPYC).", "PBEsol single point, with a search for lower electronic states, in the DFT code, 12 runs (231 to 233 atoms): 43 to 60 s each on one H100.", "RPBE stresses of the perfect crystal, for its lattice, in the DFT code (1 atoms): 5 s on 16 vCPUs (AMD EPYC).", "RPBE single point, with a search for lower electronic states, in the DFT code, 12 runs (231 to 233 atoms): 45 to 59 s each on one H100.", "r²SCAN relaxations of forms, paths and saddles in the DFT code, 13 runs (231 atoms): 11 to 120 s each on one H100.", "force constants on the learned potential PET-MAD, from which DFT's optimiser starts, 9 runs (231 atoms): 78 to 133 s each on 8 vCPUs (AMD EPYC 9755).", "r²SCAN single point, with a search for lower electronic states, in the DFT code (232 atoms): 110 s on one H200.", "r²SCAN relaxations of forms, paths and saddles in the DFT code, 5 runs (107 to 108 atoms): 131 to 845 s each on 8 vCPUs (AMD EPYC, Intel Xeon).", "PBEsol single point, with a search for lower electronic states, in the DFT code, 4 runs (107 to 108 atoms): 364 to 733 s each on 8 vCPUs (AMD EPYC, Intel Xeon).", "RPBE single point, with a search for lower electronic states, in the DFT code, 4 runs (107 to 108 atoms): 389 to 1,819 s each on 8 vCPUs (AMD EPYC, AMD EPYC 9755, Intel Xeon).", "r²SCAN single point, with a search for lower electronic states, in the DFT code (108 atoms): 371 s on 16 vCPUs (AMD EPYC)."]}